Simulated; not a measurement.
{"series": "Local modes of Al_Hf–H_i(0) across hosts", "what_changes": "the host", "about": "These values are gathered from the members' own records, and the series may have further members that aren't given here. A pair of members is compared in the methods that have both. The methods disagree on it if two put it in opposite orders, each by more than any stated margin, and it's otherwise too close to tell if one is within that margin. Signs are counted likewise. A percentage is null where the mean size is within the margin. Agreement between methods doesn't show that they're right.", "quantities": [{"quantity": "the harmonic wavenumber of the highest local vibrational mode of the defect's light atoms and their neighbours, in cm⁻¹", "methods_and_checks": ["Plane-wave PAW DFT in VASP, by finite displacements, in cells of 64 to 224 sites. Each method relaxes the defect itself, on one fixed lattice. A mode counts as local only outside the host's phonon bands, so a defect with none may still vibrate faster than one whose mode lies in a gap between them. Another method's value is for the mode that is highest in r²SCAN, though it may not be that method's own highest. It's r²SCAN's value times their ratio, which may be from a smaller cell or fewer k-points. A small v is a vacancy. For modes of H, r²SCAN passed a check against 43 measured lines, mostly stretches, in Si, Ge, III–V and II–VI compounds and oxides. Taking the anharmonic fundamental where one is given, it was 3.3% off on average and 12% at worst, and its changes between defects in one host were 15% off, with the right sign in all 61 that were over 3%. Ten of those stretches have only a harmonic value, which was 5% too high on average. With the same anharmonic shifts, HSE06 was about 4% off (mostly too high), PBEsol 6% (mostly too low) and RPBE 3%."], "members": [{"member": "Hf₀.₅Zr₀.₅O₂ in hafnia's polar orthorhombic form, with Hf and Zr in alternate (001) planes", "note": "In r²SCAN it lies 345% above the host's phonon bands. The light atom with the largest share is H (94%), which is nearest to O at 0.98 Å and Zr at 2.46 Å.", "r²SCAN": 3487.0, "HSE06": 3579.0, "PBEsol": 3247.0, "RPBE": 3344.0}, {"member": "monoclinic HfO₂", "note": "In r²SCAN it lies 341% above the host's phonon bands. The light atom with the largest share is H (94%), which is nearest to O at 0.97 Å and Hf at 2.55 Å.", "r²SCAN": 3622.0, "HSE06": 3705.0, "PBEsol": 3406.0, "RPBE": 3491.0}, {"member": "polar orthorhombic HfO₂", "note": "In r²SCAN it lies 339% above the host's phonon bands. The light atom with the largest share is H (94%), which is nearest to O at 0.98 Å and Hf at 2.45 Å.", "r²SCAN": 3455.0, "HSE06": 3544.0, "PBEsol": 3205.0, "RPBE": 3304.0}], "agreement": {"margin": 10.0, "all methods": {"on_each_member's_sign": {"agree": 3, "disagree": 0}, "on_each_pair's_order": {"agree": 3, "disagree": 0}}, "HSE06 against r²SCAN": {"on_each_member's_sign": {"agree": 3, "disagree": 0}, "on_each_pair's_order": {"agree": 3, "disagree": 0}, "mean_difference": 88.0, "mean_absolute_difference_as_percent_of_the_mean_size": 2.5, "mean_absolute_difference_in_changes_between_members_as_percent_of_their_mean_size": 5.4}, "PBEsol against r²SCAN": {"on_each_member's_sign": {"agree": 3, "disagree": 0}, "on_each_pair's_order": {"agree": 3, "disagree": 0}, "mean_difference": -235.0, "mean_absolute_difference_as_percent_of_the_mean_size": 6.7, "mean_absolute_difference_in_changes_between_members_as_percent_of_their_mean_size": 20.4}, "RPBE against r²SCAN": {"on_each_member's_sign": {"agree": 3, "disagree": 0}, "on_each_pair's_order": {"agree": 3, "disagree": 0}, "mean_difference": -142.0, "mean_absolute_difference_as_percent_of_the_mean_size": 4.0, "mean_absolute_difference_in_changes_between_members_as_percent_of_their_mean_size": 12.0}}}]}